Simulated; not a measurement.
{"series": "Reactions of ZrH2F2 in the gas: exchange at Zr–F", "what_changes": "the other molecule", "about": "These values are gathered from the members' own records, and the series may have further members that aren't given here. A pair of members is compared in the methods that have both. The methods disagree on it if two put it in opposite orders, each by more than any stated margin, and it's otherwise too close to tell if one is within that margin. Signs are counted likewise. A percentage is null where the mean size is within the margin. Agreement between methods doesn't show that they're right.", "quantities": [{"quantity": "the reaction's enthalpy at 298 K, in kJ/mol", "methods_and_checks": ["Single points in def2-TZVPD in PySCF, on ωB97X-D3(BJ) structures (or in a few cases ωB97X-V's) that the learned potential OrbMol-v2 proposed, with harmonic thermal terms. Each is one reaction of free molecules in the gas, which was listed by rule, and the pair may react faster in another way. Against measurements on small molecules, ωB97M-V missed three of our five marks. Its reaction enthalpies are off by 7 kJ/mol on average (8%) in 27 cases with no transition metal, which passed, and by 20 (24%) in 14 with one, which missed. Its 16 rates of abstraction are off threefold on average, which passed. Its 12 other rates are off twentyfold, and their changes between like cases by 106%, which missed. The worst are its only two of transition metals: Ti(NMe2)4 with NH3 is ten million times too slow, for no known reason, and Fe(CO)4 with H2, which changes spin, 20,000 times too fast. Its 20 activation energies are off by 7 kJ/mol (42%), which missed. In that order CCSD(T), which lacks that Ti case, is off by 6%, 16%, elevenfold, eightfold and 21%. Four more cases have no calculated rate. Nearly all the rates are of silanes and germanes, and none is of Mo, W, Ru, Rh or Ir, nor of an exchange between centres, a silylation, an addition to an oxo or a transfer of O."], "members": [{"member": "ZrH2F2 + AlH3 → ZrH3F + AlH2F", "note": "Its own record has doubts.", "ωB97M-V": 52.9, "PW6B95-D3(BJ)": 53.7, "PBE0-D3(BJ)": 56.3, "r²SCAN-D4": 57.9}, {"member": "ZrH2F2 + H2 → ZrH3F + HF", "ωB97M-V": 229.6, "PW6B95-D3(BJ)": 231.6, "PBE0-D3(BJ)": 225.4, "r²SCAN-D4": 242.8}, {"member": "ZrH2F2 + SiH4 → ZrH3F + SiH3F", "ωB97M-V": 116.8, "PW6B95-D3(BJ)": 118.7, "PBE0-D3(BJ)": 121.7, "r²SCAN-D4": 125.0}], "agreement": {"margin": 4.0, "all methods": {"on_each_member's_sign": {"agree": 3, "disagree": 0}, "on_each_pair's_order": {"agree": 3, "disagree": 0}}, "PW6B95-D3(BJ) against ωB97M-V": {"on_each_member's_sign": {"agree": 3, "disagree": 0}, "on_each_pair's_order": {"agree": 3, "disagree": 0}, "mean_difference": 1.57, "mean_absolute_difference_as_percent_of_the_mean_size": 1.2, "mean_absolute_difference_in_changes_between_members_as_percent_of_their_mean_size": 0.7}, "PBE0-D3(BJ) against ωB97M-V": {"on_each_member's_sign": {"agree": 3, "disagree": 0}, "on_each_pair's_order": {"agree": 3, "disagree": 0}, "mean_difference": 1.37, "mean_absolute_difference_as_percent_of_the_mean_size": 3.1, "mean_absolute_difference_in_changes_between_members_as_percent_of_their_mean_size": 5.1}, "r²SCAN-D4 against ωB97M-V": {"on_each_member's_sign": {"agree": 3, "disagree": 0}, "on_each_pair's_order": {"agree": 3, "disagree": 0}, "mean_difference": 8.8, "mean_absolute_difference_as_percent_of_the_mean_size": 6.6, "mean_absolute_difference_in_changes_between_members_as_percent_of_their_mean_size": 4.6}}}]}